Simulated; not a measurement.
{"formula": "EuLu2Po4", "space_group": "P2/m", "property": "magnetic ground state among collinear orders", "method": {"name": "r²SCAN+rVV10", "program": "dft", "known_error": "On compounds whose moments are Eu's in our tests, it told rightly whether a magnet has a net moment or is an antiferromagnet in 40 of 65, gave a net moment to 25 of the 51 antiferromagnets, and gave moments to all 6 that have no magnetic order."}, "notes": ["The moments are spins alone, and a site's is that within a sphere whose radius is about 0.4 of its atom's shortest bond.", "The values with spin–orbit coupling rest on a further run, with no atom moved and the spins started along c. All the others leave it out.", "The polarisation is averaged over about 0.1 eV.", "Eu's filled 4f levels lie too high, and can add states of one spin at the Fermi level, so the polarisation may be far too large.", "Nearly all the compounds of Po from which the hull is built are copies of like elements' compounds, so a missing competing phase is likelier than usual.", "r²SCAN puts Eu's filled 4f levels too high, which narrows the gap of a compound of divalent Eu or closes it, and its volume can be 5% too small."], "caution": "Some of these results are doubtful; see the notes after them.", "structure": {"cell": {"a": 7.58, "b": 4.433, "c": 7.963, "beta": 107.82}, "sites": [["Eu", "1a", 0, 0, 0], ["Lu", "1f", 0, 0.5, 0.5], ["Lu", "1g", 0.5, 0, 0.5], ["Po", "2m", 0.2497, 0, 0.734], ["Po", "2n", 0.2668, 0.5, 0.262]], "relaxed_in": "r²SCAN+rVV10", "starting_structure": "a guess, made by putting other elements into another crystal's structure, with its cell estimated from like compounds, by learned potentials and a fit to DFT's volumes"}, "values": {"magnetic_order": "ferromagnetic", "kind_of_order_is_decided_in_this_method": false, "net_moment_μB_per_formula_unit": 7.0, "magnetisation_T": 0.32, "site_moments_μB": {"Eu": 6.91}, "spin_polarisation_at_fermi_level_percent": 98, "whole_band_gap_of_the_insulating_spin_eV": 0.77, "with_spin_orbit": {"sizes_of_spin_moments_μB": {"Eu": 6.88}, "net_spin_moment_μB_per_formula_unit": 6.98}, "without_it_on_the_same_k_points": {"sizes_of_spin_moments_μB": {"Eu": 6.9}, "net_spin_moment_μB_per_formula_unit": 7.0}, "list_of_orders": [{"order": "parallel spins", "energy_meV_per_magnetic_atom": 0}, {"order": "spins opposed in none of the Eu–Eu pairs at 4.43 Å, all at 7.58 Å and all at 7.96 Å", "energy_meV_per_magnetic_atom": 1.3}, {"order": "spins opposed in none of the Eu–Eu pairs at 4.43 Å, all at 7.58 Å and none at 7.96 Å", "energy_meV_per_magnetic_atom": 1.7}, {"order": "spins opposed in none of the Eu–Eu pairs at 4.43 Å, none at 7.58 Å and all at 7.96 Å", "energy_meV_per_magnetic_atom": 2.2}, {"order": "spins opposed in all of the Eu–Eu pairs at 4.43 Å, all at 7.58 Å and all at 7.96 Å", "energy_meV_per_magnetic_atom": 5.8}]}, "ground_state": {"method": "r²SCAN+rVV10", "program": "dft", "energy_above_hull_meV_per_atom": 18}, "notes_on_the_results": {"notes": ["By their coarse meshes of k-points, the list's energies can be several meV off.", "The magnetic order is undecided, since the lowest states are too close to rank with confidence. One of them has opposed spins and no net moment, and the values are for another.", "This is the lowest state found from eight collinear starts. The list's distances and energies, per Eu, are from rougher runs with fewer k-points, on the structure relaxed from parallel spins. With the full k-points, and relaxed only where that promised a gain, the best other state lies 1.2 meV per Eu higher. The list leaves out further states, from +6.1 up.", "It is a half-metal, with its gap in the minority spin.", "The ground state's bands, in r²SCAN+rVV10, touch or overlap only slightly, and that functional can close a real gap.", "Spin–orbit coupling takes the ground state's density of states at the Fermi level from 0.05 to 0.10 per eV per atom.", "r²SCAN+rVV10 can choose the wrong magnetic order in a metal."]}}